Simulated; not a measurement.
{"formula": "FrPd2F5", "space_group": "Imma", "property": "Bader charges", "method": {"name": "r²SCAN, with Bader's analysis of the density", "program": "our DFT code", "known_error": "In our tests on over 100 crystals, our DFT code's and VASP's mean charges of an element differed by 0.01 e in the median, and by about 0.3 e at most, in perchlorates, where our DFT code's match a calculation with all the electrons."}, "notes": ["Sites are numbered by element in the order of the structure's list, and are given only where an element's atoms differ by 0.05 e or more.", "A Bader charge is not an oxidation state: in a salt it's usually smaller, and in an alloy it also counts how the atoms share the space.", "Our own script averages the atoms' charges, and gives any maximum of the density on a bond between two like atoms of a non-metal or metalloid to those atoms.", "The values leave out spin–orbit coupling.", "The remaining notes are on the crystal's structure and ground state.", "Nearly all the compounds of Fr from which the hull is built are copies of like elements' compounds, so a missing competing phase is likelier than usual.", "r²SCAN can choose the wrong magnetic order, or give one to a crystal that really has none."], "caution": "The crystal's structure or ground state is in some doubt; see the notes after the results.", "values": {"mean_charges_e": {"Fr": 0.96, "Pd": 1.21, "F": -0.68}, "charges_of_unlike_sites_e": {"Pd1": 1.32, "Pd2": 1.1, "F1": -0.72, "F2": -0.66}, "mean_basin_volumes_Å3": {"Fr": 38.4, "Pd": 16.3, "F": 14.1}}, "structure": {"cell": {"a": 6.586, "b": 7.98, "c": 10.771}, "sites": [["Fr", "4e", 0, 0.25, 0.6137], ["Pd", "4a", 0, 0, 0], ["Pd", "4c", 0.25, 0.25, 0.25], ["F", "4e", 0, 0.25, 0.9206], ["F", "16j", 0.248, 0.0744, 0.121]], "relaxed_in": "r²SCAN", "starting_structure": "a guess, made by putting other elements into another crystal's structure, with its cell estimated from like compounds, by learned potentials and a fit to DFT's volumes"}, "ground_state": {"method": "r²SCAN", "program": "our DFT code", "energy_above_hull_meV_per_atom": 0, "magnetic_order": "antiferromagnetic"}, "notes_on_the_results": {"notes": ["The remaining notes are on the crystal's structure and ground state.", "Without a U, the gap in r²SCAN of a compound with moments on an open d shell can be several times too narrow."]}, "run_times": {"this_property": ["Our DFT code, r²SCAN single point with Bader charges (16 atoms, 144 k-points, spin-polarised): 26 s on 16 vCPUs (Intel Xeon)."]}}